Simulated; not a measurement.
{"series": "Pairs of Ge on a site of Si with a defect on a site of C in 4H-SiC, at the charge +1", "what_changes": "the partner", "about": "These values are gathered from the members' own records, and the series may have further members that aren't given here. A pair of members is compared in the methods that have both. The methods disagree on it if two put it in opposite orders, each by more than any stated margin, and it's otherwise too close to tell if one is within that margin. Signs are counted likewise. A percentage is null where the mean size is within the margin. Agreement between methods doesn't show that they're right.", "quantities": [{"quantity": "the relaxation volume with the Fermi level tied to the conduction band's edge, in Å³", "methods_and_checks": ["Plane-wave PAW DFT, from supercells' stresses, with each method on its own lattice. Against measurements, and as a share of their mean size, HSE06 missed the volumes of 12 dopants in Si, Ge, GaAs and diamond by 20% on average, the pressure shifts of 16 levels in Si, Ge, GaAs and InP by 19%, and the traceless dipoles of 6 defects in Si and diamond by 26%, with every clear sign right. Most of those levels' shifts are largely the band's own. No other host was checked, and so no oxide or nitride."], "members": [{"member": "B on a site of C", "HSE06": 7.7, "DD-r²SCAN": 7.8, "r²SCAN": 7.8}, {"member": "F on a site of C", "HSE06": 7.0, "DD-r²SCAN": 7.1, "r²SCAN": 7.4}, {"member": "O on a site of C", "HSE06": 4.0, "DD-r²SCAN": 4.1, "r²SCAN": 4.2}, {"member": "a vacancy of C", "HSE06": 1.4, "DD-r²SCAN": 1.6, "r²SCAN": 1.8}], "agreement": {"margin": 0.7, "all methods": {"on_each_member's_sign": {"agree": 4, "disagree": 0}, "on_each_pair's_order": {"agree": 5, "disagree": 0, "too_close_to_tell": 1}}, "DD-r²SCAN against HSE06": {"on_each_member's_sign": {"agree": 4, "disagree": 0}, "on_each_pair's_order": {"agree": 5, "disagree": 0, "too_close_to_tell": 1}, "mean_difference": 0.125, "mean_absolute_difference_as_percent_of_the_mean_size": 2.5, "mean_absolute_difference_in_changes_between_members_as_percent_of_their_mean_size": 1.4}, "r²SCAN against HSE06": {"on_each_member's_sign": {"agree": 4, "disagree": 0}, "on_each_pair's_order": {"agree": 5, "disagree": 0, "too_close_to_tell": 1}, "mean_difference": 0.275, "mean_absolute_difference_as_percent_of_the_mean_size": 5.5, "mean_absolute_difference_in_changes_between_members_as_percent_of_their_mean_size": 5.0}}}]}